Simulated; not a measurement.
{"formula": "SrAl2Ge2O8", "space_group": "C2/c", "property": "orbital make-up of the electronic states", "method": {"name": "r²SCAN, with Löwdin's projections of the states", "program": "our DFT code", "known_error": "In our tests on 61 crystals, our DFT code and VASP agreed within 0.05 eV on a centre and 1 point on a share nine times in ten, but another choice of orbitals often changes a share by 10 to 60% of itself, and typically moves a centre by 0.1 eV, or by 0.3 for an early metal's d and 0.7 for a metal's p."}, "notes": ["Our DFT code projects the states on free atoms' orbitals, made orthogonal by Löwdin's method, and our own script averages over energy, so counts and shares are approximate.", "A shell's centre is the mean energy of the middle 80% of its filled states, over all its element's atoms, and its marks are the means around their 10% and 90% points. Its count includes its share of the bonds, so a formally empty shell has one too.", "What a shell has below the lowest energy that is counted, as in the 2s bands of N, O and F, is left out, so its count can be short.", "Energies are from the valence-band top, and states are counted down to −12 eV, or −17 for Ge 4s. A shell may have gaps between its marks, so its centre is a mean and needn't be a level. Weight in a distant band can pull a mark far out, and the centre too.", "The shares of the highest filled and the lowest empty state are means over any states that are degenerate with them. Those within 0.3 eV can differ, since a flatter band nearby can outweigh that state.", "The empty d shell of Sr is projected on for the shares, and not for the counts.", "The d shell of Sr is wide enough to take in part of the neighbours' states, so its weight in the filled states can be too high.", "The remaining notes are on the crystal's structure and ground state.", "The gap in r²SCAN is typically 20 to 30% too narrow, by our tests."], "caution": "Some of these results are doubtful; see the notes after them.", "structure": {"cell": {"a": 13.394, "b": 13.324, "c": 8.585, "beta": 100.21}, "sites": [["Sr", "8f", 0.1857, 0.25, 0.198], ["Al", "8f", 0.0798, 0.367, 0.5143], ["Al", "8f", 0.1363, 0.0759, 0.8885], ["Ge", "8f", 0.0798, 0.1345, 0.5119], ["Ge", "8f", 0.1384, 0.4239, 0.8914], ["O", "8f", 0.051, 0.1312, 0.9962], ["O", "8f", 0.0515, 0.3701, 0.9961], ["O", "8f", 0.1084, 0.2511, 0.4352], ["O", "8f", 0.1241, 0.0533, 0.3818], ["O", "8f", 0.1276, 0.4474, 0.3845], ["O", "8f", 0.1459, 0.1285, 0.7055], ["O", "8f", 0.1454, 0.3709, 0.7088], ["O", "8f", 0.2489, 0.1265, 0.9986]], "relaxed_in": "r²SCAN", "starting_structure": "a guess, made by putting other elements into another crystal's structure, and relaxing or resizing it with learned potentials"}, "values": {"filled_shells": {"Al 3p": {"electrons_per_atom": 0.7, "centre_eV": -2.83, "lower_mark_eV": -5.1, "upper_mark_eV": -1.1}, "Ge 4s": {"electrons_per_atom": 0.5, "centre_eV": -6.86, "lower_mark_eV": -7.4, "upper_mark_eV": -5.4}, "Ge 4p": {"electrons_per_atom": 1.0, "centre_eV": -3.64, "lower_mark_eV": -4.8, "upper_mark_eV": -1.9}, "O 2p": {"electrons_per_atom": 5.2, "centre_eV": -1.91, "lower_mark_eV": -5.0, "upper_mark_eV": -0.4}}, "shares_within_0.3_eV_of_the_valence_band_top_percent": {"O 2p": 98, "the rest": 1}, "shares_within_0.3_eV_of_the_conduction_band_bottom_percent": {"Ge 4s": 15, "O 2p": 8, "Al 3p": 2, "Ge 4p": 2, "Sr 4d": 1, "the rest": 72}, "shares_of_the_highest_filled_state_percent": {"O 2p": 98, "the rest": 1}, "shares_of_the_lowest_empty_state_percent": {"Ge 4s": 15, "O 2p": 6, "Ge 4p": 1, "Al 3p": 1, "the rest": 77}}, "ground_state": {"method": "r²SCAN", "program": "our DFT code", "energy_above_hull_meV_per_atom": 12, "magnetic_order": "none"}, "notes_on_the_results": {"notes": ["The rest of the states lies in shells that aren't named, such as most elements' outer s, or in no orbital, as between the atoms. At the conduction-band bottom it is so large that the named shells are a poor description. Most metals' empty p shells aren't projected on, so their neighbours' counts and shares take in part of that weight."]}, "run_times": {"this_property": ["Our DFT code, r²SCAN single point with density of states, 2 runs (52 atoms, 3×3×3 k-mesh, 252-point k-mesh for the density of states): 88 to 89 s each on 16 vCPUs (AMD EPYC).", "Of these, the runs added for the analysis of the shells (methods run: r²SCAN) used 24 vCPU-minutes.", "Of these, the runs added for the analysis of the band edges (methods run: r²SCAN) used 23 vCPU-minutes.", "A calculation may also rest on runs that weren't added for it."]}}